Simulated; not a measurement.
{"material": "Cmce Ga(100) on Pnma GeS(100)", "family": "metals on semiconductors and insulators", "design": {"substrate": "GeS", "film": "Ga", "fit": 1}, "method": "One abrupt interface between two stoichiometric slabs in vacuum, at 0 K, with the film strained to the substrate. Indices are on the axes of each space group's standard setting. Each crystal was relaxed beforehand in r²SCAN+rVV10 in VASP. The learned potential PET-MAD ranked its faces and endings, and with D3 chose the arrangement, and but for magnetic metals and some other magnets set the film's thinning and inner displacements and each slab's far face, which DFT holds as they are. r²SCAN+rVV10 in our DFT code (PAW, 480 eV, dipole correction) relaxed up to 6 Å on each side of the interface, and the same atoms of each slab alone, for up to three pairs of endings. The values are those of the pair with the highest work of separation less the cost of its two cuts, which is the potential's less what the bare slabs gain in DFT. Band edges are those of the unstrained bulk crystals in HSE06, plus any spin–orbit shift from r²SCAN in VASP, lined up by the atoms' potentials in each slab's middle, and followed to the interface along any field there.", "check_against_measurements": {"summary": "The barriers were compared with published measurements on 249 pairs, whatever face was measured and with a pair's two barriers related by its measured gap, and were 0.45 eV off for electrons and 0.53 for holes (root mean square), with the largest misses on wide gaps. Their differences between two substrates under one metal beat predicting none, though for electrons only narrowly without the gaps of over 5 eV, but those between two metals on one substrate didn't: they were 0.44 eV off against 0.38, though 70% of those measured at 0.2 eV or more had the right sign. The works were compared with those of 62 pairs, mostly from liquid drops on ceramics or glass and then raised by 28% (the median by which the solid metals' calculated surface energies exceed their liquids' measured surface tensions), and were 0.76 J/m² too high on average, most of all on nitrides, SiC and diamond, and their differences were worse than predicting none (1.04 against 0.54 J/m²). The dipole is unchecked. Where two metals' barriers were calculated to differ by 0.65 eV or more, the measured difference was typically a third of that, so a ranking of metals is the calculation's, and may not hold in real contacts. The 25 electron barriers that were calculated at 0.6 eV or less, with 1.5 eV or more for holes, were 0.5 eV too low on average. About a fifth of the library was added after this comparison: most of its magnets, ordered alloys and semimetals, every crystal of over 24 atoms, and those with Pr, Nd or a noble gas. Eleven electron barriers with those metals, seven of them Cr's, were then 0.77 eV off, or 0.43 without Cr on BN, which was 2.2 eV too low. Three more were stopped unfinished.", "properties": {"electron barrier": {"bar": "missed, with an error in a change of substrate of 0.63 eV, against a bar of 0.40 and 1.31 for predicting no change", "least_change_taken_as_resolved": "0.65 eV"}, "hole barrier": {"bar": "missed, with an error in a change of substrate of 0.80 eV, against a bar of 0.40 and 1.71 for predicting no change", "least_change_taken_as_resolved": "0.8 eV"}}, "failed": {"a barrier's change between two metals on one substrate": "an error of 0.44 eV, against a bar of 0.40 and 0.38 for predicting no change", "work of separation": "an error in a change of 1.04 J/m², against a bar of 0.45 and 0.54 for predicting no change"}}, "known_limit": "Against measurements of liquid metals on crystals with a gap, this method's works of separation did worse than predicting no change. They are those of ideal, clean faces, and can be many times the measured ones, above all on diamond, SiC and nitrides.", "warnings": ["Nothing tests how far the two crystals would react in time, or whether this interface could be grown. Other faces, endings or oxygen contents can give very different values."], "substrate": {"formula": "GeS", "space_group": "Pnma", "lattice_lengths_A": [10.519, 3.602, 4.409], "face": "(100)", "cells_in_the_ending": 1, "outer_planes_before_relaxing": "GeS, GeS at 2.5 Å", "on_the_relaxed_bare_face": "each element's outermost atom lies at a depth of 0.0 Å for Ge and 0.3 Å for S", "hse06_gap_eV": 1.69, "r2scan_rvv10_gap_without_spin_orbit_coupling_eV": 1.3, "spin_orbit_coupling_included": true, "bare_ionisation_energy_eV": 5.16, "bare_electron_affinity_eV": 3.47}, "film": {"formula": "Ga", "space_group": "Cmce", "lattice_lengths_A": [4.465, 7.564, 4.483], "face": "(100)", "cells_in_the_ending": 1, "outer_planes_before_relaxing": "Ga₄, Ga₄ at 2.2 Å", "note": "The lattice lengths are the unstrained crystal's, and the bare levels the strained film's.", "bare_work_function_eV": 4.36}, "fit": "1 cell of Ga(100) on 2 of GeS(100), with [001] along [001], in 31.8 Å² and 64 atoms; the film is strained by −1.6% and −4.8% in the plane and +3.8% along its normal", "values": {"electron_barrier_eV": 0.78, "hole_barrier_eV": 0.91, "work_of_separation_J_per_m2": 0.55, "shortest_distance_across_A": 2.75, "interface_dipole_eV": 0.11}, "standard_errors": {}, "definitions": {"electron_barrier_eV": "The substrate's conduction edge less the Fermi level.", "hole_barrier_eV": "The Fermi level less the substrate's valence edge.", "work_of_separation_J_per_m2": "The energy to part the interface into two relaxed slabs, with the film still strained.", "shortest_distance_across_A": "The shortest distance between an atom of the substrate and one of the film.", "interface_dipole_eV": "How far joining raises the film's levels against the substrate's, from where a common vacuum level puts them."}, "search": ["the learned potential PET-MAD, with D3's dispersion, relaxed 32 placings, and has a work of separation of 0.58 J/m² for this one", "GeS ends, before relaxing and in one cell of its face, in GeS, GeS at 2.5 Å", "Ga ends, before relaxing and in one cell of its face, in Ga₄, Ga₄ at 2.2 Å"], "other_endings": [], "bonding": "shortest distance across 2.75 Å (Ga–Ge, the film's atom first); contacts within 1.17 times their covalent radii and 0.7 Å of both atoms' shortest: Ga–Ge 3.1 per nm² at 2.75 Å", "structure": {"cell_A": [[0.0, 4.409, 0.0], [-7.204, 0.0, 0.0], [0.0, 0.0, 51.84]], "symbols": "Ge S S Ge Ge S S Ge Ge S S Ge Ge S S Ge Ge S S Ge Ge S S Ge Ge S S Ge Ge S S Ge Ge S S Ge Ge S S Ge Ga Ga Ga Ga Ga Ga Ga Ga Ga Ga Ga Ga Ga Ga Ga Ga Ga Ga Ga Ga Ga Ga Ga Ga", "substrate_atoms": 40, "positions_from_the_learned_potential_A": [[-0.9, 2.65, 6.81], [-2.7, 4.25, 7.13], [-0.9, 2.06, 9.16], [-2.7, 0.46, 9.46], [-0.9, 3.83, 12.18], [-2.7, 2.24, 12.47], [-0.9, 0.03, 14.54], [-2.7, 1.63, 14.84], [-0.9, 2.78, 17.44], [-2.7, 4.38, 17.73], [-0.9, 2.17, 19.8], [-2.7, 0.58, 20.1], [-0.9, 3.83, 22.7], [-2.7, 2.24, 22.99], [-0.9, 0.03, 25.06], [-2.7, 1.63, 25.36], [-0.92, 2.68, 28.07], [-2.72, 4.27, 28.37], [-0.92, 2.13, 30.48], [-2.72, 0.56, 30.75], [-4.5, 2.65, 6.81], [-6.3, 4.25, 7.13], [-4.5, 2.06, 9.16], [-6.3, 0.46, 9.46], [-4.5, 3.83, 12.18], [-6.3, 2.24, 12.47], [-4.5, 0.03, 14.54], [-6.3, 1.63, 14.84], [-4.5, 2.78, 17.44], [-6.3, 4.38, 17.73], [-4.5, 2.17, 19.8], [-6.3, 0.58, 20.1], [-4.5, 3.83, 22.7], [-6.3, 2.24, 22.99], [-4.5, 0.03, 25.06], [-6.3, 1.63, 25.36], [-4.53, 2.68, 28.07], [-6.33, 4.28, 28.35], [-4.54, 2.11, 30.48], [-6.35, 0.5, 30.77], [-3.55, 3.9, 45.02], [-5.99, 0.04, 45.03], [-2.39, 1.7, 45.01], [-7.15, 2.24, 45.02], [-0.06, 3.65, 42.71], [-2.28, 0.28, 42.7], [-5.88, 1.44, 42.71], [-3.67, 2.48, 42.72], [-3.63, 3.76, 40.42], [-5.92, 0.17, 40.42], [-2.33, 1.56, 40.41], [-0.02, 2.36, 40.42], [-0.03, 3.8, 38.16], [-2.33, 0.14, 38.12], [-5.93, 1.59, 38.14], [-3.62, 2.34, 38.16], [-3.66, 3.67, 35.85], [-5.92, 0.25, 35.83], [-2.31, 1.45, 35.83], [-0.09, 2.48, 35.9], [-7.17, 3.95, 33.42], [-2.4, 0.04, 33.38], [-5.97, 1.77, 33.68], [-3.56, 2.26, 33.57]], "relaxed_positions_A": [[-0.9, 2.65, 6.81], [-2.7, 4.25, 7.13], [-0.9, 2.06, 9.16], [-2.7, 0.46, 9.46], [-0.9, 3.83, 12.18], [-2.7, 2.24, 12.47], [-0.9, 0.03, 14.54], [-2.7, 1.63, 14.84], [-0.9, 2.78, 17.44], [-2.7, 4.38, 17.73], [-0.9, 2.17, 19.8], [-2.7, 0.58, 20.1], [-0.9, 3.83, 22.7], [-2.7, 2.24, 22.99], [-0.9, 0.03, 25.06], [-2.7, 1.63, 25.36], [-0.91, 2.72, 28.01], [-2.71, 4.31, 28.31], [-0.9, 2.15, 30.39], [-2.7, 0.59, 30.68], [-4.5, 2.65, 6.81], [-6.3, 4.25, 7.13], [-4.5, 2.06, 9.16], [-6.3, 0.46, 9.46], [-4.5, 3.83, 12.18], [-6.3, 2.24, 12.47], [-4.5, 0.03, 14.54], [-6.3, 1.63, 14.84], [-4.5, 2.78, 17.44], [-6.3, 4.38, 17.73], [-4.5, 2.17, 19.8], [-6.3, 0.58, 20.1], [-4.5, 3.83, 22.7], [-6.3, 2.24, 22.99], [-4.5, 0.03, 25.06], [-6.3, 1.63, 25.36], [-4.51, 2.73, 28.01], [-6.31, 4.32, 28.31], [-4.51, 2.15, 30.4], [-6.32, 0.54, 30.7], [-3.56, 3.91, 45.1], [-6.0, 0.04, 45.11], [-2.39, 1.7, 45.1], [-7.16, 2.25, 45.11], [-0.07, 3.66, 42.8], [-2.28, 0.29, 42.79], [-5.89, 1.45, 42.8], [-3.67, 2.49, 42.8], [-3.64, 3.76, 40.51], [-5.92, 0.18, 40.5], [-2.33, 1.57, 40.5], [-0.03, 2.37, 40.51], [-0.04, 3.76, 38.24], [-2.32, 0.19, 38.18], [-5.91, 1.56, 38.2], [-3.64, 2.39, 38.22], [-3.66, 3.68, 35.88], [-5.91, 0.26, 35.86], [-2.3, 1.46, 35.87], [-0.08, 2.47, 35.97], [-7.21, 3.92, 33.5], [-2.42, 0.08, 33.37], [-5.99, 1.76, 33.67], [-3.58, 2.28, 33.6]], "largest_force_eV_per_A": 0.022}, "run_times": ["structure search with the learned potential PET-MAD and D3 (64 atoms): 115 s on 16 vCPUs (AMD EPYC).", "r²SCAN+rVV10 potentials and edges of a bulk crystal in our DFT code (8 atoms): 6 s on 16 vCPUs (Intel Xeon).", "HSE06 band edges of a bulk crystal in our DFT code (8 atoms): 6 s on 16 vCPUs (AMD EPYC).", "r²SCAN+rVV10 relaxation of a slab in our DFT code, 3 runs (24 to 64 atoms): 42 to 127 s each on 16 vCPUs (AMD EPYC, Intel Xeon).", "r²SCAN+rVV10 single point of a slab in our DFT code, 3 runs (24 to 64 atoms): 54 to 194 s each on 16 vCPUs (Intel Xeon)."]}